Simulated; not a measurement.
{"material": "P-3m1 HfS₂(0001) on Imma Zn₂SnO₄(101) [spinel (111)]", "family": "junctions of semiconductors and insulators", "design": {"substrate": "Zn2SnO4", "film": "HfS2", "fit": 1}, "method": "One abrupt interface between two stoichiometric slabs in vacuum, at 0 K, with the film strained to the substrate. Indices are on the axes of each space group's standard setting. Each crystal was relaxed beforehand in r²SCAN+rVV10 in VASP. The learned potential PET-MAD ranked its faces and endings, and with D3 chose the arrangement, and but for magnetic metals and some other magnets set the film's thinning and inner displacements and each slab's far face, which DFT holds as they are. r²SCAN+rVV10 in our DFT code (PAW, 480 eV, dipole correction) relaxed up to 6 Å on each side of the interface, and the same atoms of each slab alone, for up to three pairs of endings. The values are those of the pair with the highest work of separation less the cost of its two cuts, which is the potential's less what the bare slabs gain in DFT. Band edges are those of the unstrained bulk crystals in HSE06, plus any spin–orbit shift from r²SCAN in VASP, lined up by the atoms' potentials in each slab's middle, and followed to the interface along any field there.", "check_against_measurements": {"summary": "The valence offsets were compared with published measurements on 103 pairs, whatever face was measured, and the conduction offsets on 40, many of them derived from measured gaps. They were 0.91 and 0.93 eV off (root mean square). Half of the valence offsets were within 0.38 eV, but 19 missed by over 1 eV, and the worst by 3.9 eV. Sorted afterwards, those with a face that is said to be made neutral by a partly filled plane, or with a warning of a field, did no better than predicting no change, and those with a gap of over 6 eV were about 1.2 eV off. The work and the dipole are unchecked. About a fifth of the library was added after this comparison: most of its magnets, ordered alloys and semimetals, every crystal of over 24 atoms, and those with Pr, Nd or a noble gas.", "properties": {"valence offset": {"bar": "missed, with a mean error in a change of 0.92 eV, against a bar of 0.35 and 1.76 for predicting no change", "least_change_taken_as_resolved": "0.95 eV"}, "conduction offset": {"bar": "missed, with a mean error in a change of 0.70 eV, against a bar of 0.35 and 1.42 for predicting no change", "least_change_taken_as_resolved": "0.95 eV"}}}, "known_limit": "Our DFT code often warns that a k-mesh, which is shifted off Γ, lacks the crystal's symmetry. For 107 bulk crystals with that warning, the HSE06 gaps were within 0.1 eV of VASP's. Its effect on the slabs is untested.", "warnings": ["Zn₂SnO₄ is a small ordered cell, which stands for a crystal whose mixed atoms are usually disordered. Its gap and band edges may differ from a random one's by a few tenths of an eV.", "Nothing tests how far the two crystals would react in time, or whether this interface could be grown. Other faces, endings or oxygen contents can give very different values."], "caution": "Some of these results are doubtful; see the notes after them.", "substrate": {"formula": "Zn2SnO4", "space_group": "Imma", "lattice_lengths_A": [5.984, 6.236, 8.66], "face": "(101)", "cells_in_the_ending": 2, "outer_planes_before_relaxing": "Zn, Zn₂ at 0.7 Å, O₈ at 1.3 Å, Zn₂Sn₄ at 2.5 Å", "on_the_relaxed_bare_face": "each element's outermost atom lies at a depth of 0.0 Å for Zn, 0.9 Å for O and 2.1 Å for Sn", "hse06_gap_eV": 2.82, "r2scan_rvv10_gap_without_spin_orbit_coupling_eV": 1.53, "spin_orbit_coupling_included": true, "bare_ionisation_energy_eV": 6.17, "bare_electron_affinity_eV": 3.35}, "film": {"formula": "HfS2", "space_group": "P-3m1", "lattice_lengths_A": [3.63, 3.63, 5.885], "face": "(0001)", "cells_in_the_ending": 1, "outer_planes_before_relaxing": "S, Hf at 1.4 Å, S at 2.9 Å", "on_the_relaxed_bare_face": "each element's outermost atom lies at a depth of 0.0 Å for S and 1.5 Å for Hf", "note": "The lattice lengths are the unstrained crystal's, and the bare levels the strained film's.", "hse06_gap_eV": 1.85, "r2scan_rvv10_gap_without_spin_orbit_coupling_eV": 1.33, "spin_orbit_coupling_included": true, "bare_ionisation_energy_eV": 6.74, "bare_electron_affinity_eV": 4.9}, "fit": "6 cells of HfS₂(0001) on 2 of Zn₂SnO₄(101), with [1-100] along [1-1-1], in 65.6 Å² and 212 atoms; the film is strained by −0.8% and −3.3% in the plane and +1.5% along its normal", "values": {"valence_offset_eV": -0.3, "conduction_offset_eV": -1.27, "work_of_separation_J_per_m2": 0.62, "shortest_distance_across_A": 2.19, "interface_dipole_eV": 0.27, "alignment": "staggered (type II), with the lower conduction edge in HfS₂ and the higher valence edge in Zn₂SnO₄"}, "standard_errors": {}, "definitions": {"valence_offset_eV": "The film's valence edge less the substrate's.", "conduction_offset_eV": "The film's conduction edge less the substrate's.", "work_of_separation_J_per_m2": "The energy to part the interface into two relaxed slabs, with the film still strained.", "shortest_distance_across_A": "The shortest distance between an atom of the substrate and one of the film.", "interface_dipole_eV": "How far joining raises the film's levels against the substrate's, from where a common vacuum level puts them."}, "search": ["the learned potential PET-MAD, with D3's dispersion, relaxed 32 placings, and has a work of separation of 0.79 J/m² for this one", "Zn₂SnO₄(101) is made neutral by a partly filled outer plane, and ends, before relaxing and in 2 cells of its face, in Zn, Zn₂ at 0.7 Å, O₈ at 1.3 Å, Zn₂Sn₄ at 2.5 Å", "HfS₂ ends, before relaxing and in one cell of its face, in S, Hf at 1.4 Å, S at 2.9 Å", "Zn₂SnO₄'s indices are on its ordered cell's axes, and its (101) is the (111) face of its parent spinel"], "other_endings": [], "bonding": "shortest distance across 2.19 Å (S–Zn, the film's atom first); contacts within 1.17 times their covalent radii and 0.7 Å of both atoms' shortest: S–Zn 1.5 per nm² at 2.19 Å", "structure": {"cell_A": [[-2.939, 5.365, 0.0], [-9.296, -5.365, 0.0], [0.0, 0.0, 60.48]], "symbols": "Zn Zn Zn O O O O O O O O Zn Sn Sn Zn Sn Sn O O O O O O O O Zn Zn Zn Zn Zn Zn O O O O O O O O Zn Sn Sn Zn Sn Sn O O O O O O O O Zn Zn Zn Zn Zn Zn O O O O O O O O Zn Sn Sn Zn Sn Sn O O O O O O O O Zn Zn Zn Zn Zn Zn O O O O O O O O Zn Sn Sn Zn Sn Sn O O O O O O O O Zn Zn Zn Zn Zn Zn O O O O O O O O Zn Sn Sn Zn Sn Sn O O O O O O O O Zn Zn Zn S Hf S S Hf S S Hf S S Hf S S Hf S S Hf S S Hf S S Hf S S Hf S S Hf S S Hf S S Hf S S Hf S S Hf S S Hf S S Hf S S Hf S S Hf S S Hf S S Hf S S Hf S S Hf S S Hf S S Hf S", "substrate_atoms": 140, "positions_from_the_learned_potential_A": [[-8.64, -0.34, 6.8], [-8.95, -3.84, 7.64], [-5.72, 1.66, 7.61], [-1.22, 0.62, 7.86], [-8.89, -1.94, 7.72], [-7.39, 0.72, 7.68], [-5.74, 3.48, 7.8], [-10.18, 0.59, 7.69], [-4.17, 0.65, 7.82], [-2.55, 3.33, 7.89], [-5.85, -1.99, 7.95], [-7.27, -1.12, 9.14], [-8.78, 1.63, 8.97], [-10.42, -1.15, 8.99], [-4.16, 4.21, 8.78], [-2.67, 1.54, 8.9], [-4.25, -1.08, 8.89], [-8.86, -0.19, 10.03], [-2.79, -0.18, 10.1], [-10.46, -2.86, 10.14], [-7.3, 2.49, 10.13], [-7.28, -2.9, 10.16], [-11.84, -0.32, 10.15], [-4.04, 2.52, 10.11], [-5.73, -0.32, 10.17], [-8.88, -3.86, 10.78], [-5.61, 1.56, 10.75], [-5.78, -1.98, 11.43], [-2.7, 3.38, 11.39], [-8.97, -0.12, 12.12], [-2.85, -0.12, 12.12], [-10.57, -1.11, 12.73], [-8.87, 1.76, 12.73], [-4.45, -1.11, 12.73], [-2.76, 1.76, 12.73], [-7.32, -1.1, 12.73], [-4.14, 4.26, 12.73], [-8.91, -3.78, 12.74], [-5.74, 1.59, 12.74], [-7.31, 2.52, 13.89], [-5.84, -0.16, 13.89], [-7.43, -2.85, 13.89], [-10.49, -2.85, 13.89], [-11.96, -0.16, 13.89], [-4.25, 2.52, 13.89], [-5.95, -1.91, 15.03], [-2.77, 3.45, 15.03], [-10.48, 0.78, 15.04], [-4.37, 0.78, 15.04], [-7.23, 0.78, 15.04], [-8.93, -2.08, 15.04], [-1.11, 0.78, 15.04], [-5.75, 3.28, 15.04], [-8.84, -0.2, 15.65], [-2.72, -0.2, 15.65], [-5.85, 1.65, 16.35], [-9.03, -3.71, 16.35], [-6.04, -1.86, 17.04], [-2.86, 3.51, 17.04], [-7.64, -2.84, 17.65], [-5.95, 0.02, 17.65], [-4.47, 2.52, 17.65], [-12.06, 0.02, 17.65], [-7.33, 2.53, 17.65], [-10.51, -2.84, 17.65], [-8.93, -0.15, 17.66], [-2.81, -0.15, 17.66], [-4.38, 0.79, 18.81], [-5.85, 3.47, 18.81], [-7.44, 0.79, 18.81], [-10.5, 0.79, 18.81], [-9.03, -1.9, 18.81], [-1.33, 0.79, 18.81], [-5.96, 1.72, 19.96], [-9.14, -3.65, 19.96], [-7.56, -0.96, 19.96], [-4.38, 4.41, 19.96], [-4.3, -0.95, 19.97], [-8.94, 1.55, 19.97], [-10.42, -0.95, 19.97], [-2.82, 1.55, 19.97], [-5.91, -1.94, 20.58], [-2.73, 3.43, 20.58], [-2.92, -0.08, 21.27], [-9.04, -0.08, 21.27], [-6.05, 1.77, 21.97], [-9.23, -3.59, 21.97], [-7.66, 0.79, 22.57], [-3.02, -1.71, 22.57], [-1.54, 0.79, 22.57], [-9.14, -1.71, 22.57], [-4.4, 0.8, 22.58], [-10.52, 0.8, 22.58], [-6.0, -1.88, 22.58], [-2.82, 3.48, 22.58], [-4.4, 4.42, 23.73], [-2.93, 1.73, 23.73], [-4.52, -0.95, 23.73], [-7.58, -0.95, 23.73], [-9.04, 1.73, 23.73], [-10.63, -0.95, 23.73], [-3.03, -0.02, 24.88], [-9.15, -0.02, 24.88], [-7.57, 2.67, 24.89], [-10.75, -2.69, 24.89], [-4.32, 2.68, 24.89], [-6.01, -0.18, 24.89], [-7.49, -2.69, 24.89], [-12.13, -0.18, 24.89], [-5.91, 1.69, 25.5], [-9.09, -3.68, 25.59], [-2.87, 3.56, 26.24], [-6.16, -1.83, 26.2], [-3.07, 0.05, 26.87], [-9.27, 0.02, 26.91], [-4.68, -0.92, 27.43], [-3.02, 1.9, 27.46], [-10.85, -0.94, 27.53], [-6.23, -3.46, 27.47], [-4.4, 4.43, 27.48], [-7.6, -0.93, 27.48], [-6.01, 1.75, 27.52], [-9.18, -3.61, 27.57], [-10.74, -2.66, 28.89], [-9.29, -5.35, 28.76], [-4.48, 2.7, 28.6], [-4.68, -2.68, 28.54], [-6.1, -0.04, 28.6], [-7.7, -2.7, 28.75], [-3.06, 3.59, 29.74], [-6.13, -1.76, 29.68], [-4.69, 0.96, 29.84], [-7.76, -4.44, 29.82], [-1.45, 0.92, 29.81], [-6.02, 3.44, 29.81], [-7.48, 0.95, 29.81], [-9.16, -1.88, 29.84], [-3.01, -0.02, 30.16], [-9.11, -0.05, 30.13], [-6.2, 1.88, 30.91], [-4.92, -0.01, 53.68], [-6.97, -0.01, 52.21], [-5.99, -1.82, 50.74], [-4.94, -0.04, 47.73], [-6.99, -0.06, 46.26], [-6.02, -1.86, 44.79], [-4.94, -0.04, 41.76], [-6.99, -0.06, 40.28], [-6.02, -1.86, 38.81], [-4.97, -0.04, 35.91], [-7.04, -0.17, 34.47], [-5.99, -1.87, 32.93], [-1.82, 1.78, 53.68], [-3.87, 1.78, 52.21], [-2.89, -0.03, 50.74], [-1.85, 1.74, 47.73], [-3.89, 1.73, 46.26], [-2.92, -0.07, 44.79], [-1.85, 1.74, 41.76], [-3.89, 1.73, 40.28], [-2.92, -0.07, 38.81], [-1.78, 1.68, 35.81], [-3.82, 1.71, 34.44], [-2.98, -0.13, 32.9], [-4.84, 3.57, 53.68], [-3.95, -1.8, 52.21], [-5.91, 1.76, 50.74], [-4.86, 3.53, 47.73], [-3.97, -1.84, 46.26], [-5.94, 1.72, 44.79], [-4.86, 3.53, 41.76], [-3.97, -1.84, 40.28], [-5.94, 1.72, 38.81], [-4.84, 3.53, 35.84], [-4.02, -1.85, 34.51], [-5.95, 1.67, 33.07], [-8.02, -1.8, 53.68], [-10.07, -1.8, 52.21], [-9.09, -3.6, 50.74], [-8.04, -1.83, 47.73], [-10.09, -1.84, 46.26], [-9.12, -3.64, 44.79], [-8.04, -1.83, 41.76], [-10.09, -1.84, 40.28], [-9.12, -3.64, 38.81], [-8.11, -1.94, 35.82], [-10.1, -1.93, 34.25], [-9.1, -3.71, 32.79], [-11.04, -0.01, 53.68], [-0.85, -0.01, 52.21], [-2.81, 3.55, 50.74], [-11.06, -0.04, 47.73], [-0.87, -0.06, 46.26], [-2.84, 3.51, 44.79], [-11.06, -0.04, 41.76], [-0.87, -0.06, 40.28], [-2.84, 3.51, 38.81], [-11.05, -0.12, 35.75], [-0.83, -0.11, 34.26], [-2.87, 3.41, 32.84], [-7.94, 1.78, 53.68], [-7.05, -3.59, 52.21], [-9.01, -0.03, 50.74], [-7.96, 1.74, 47.73], [-7.07, -3.63, 46.26], [-9.04, -0.07, 44.79], [-7.96, 1.74, 41.76], [-7.07, -3.63, 40.28], [-9.04, -0.07, 38.81], [-8.02, 1.68, 35.86], [-7.09, -3.69, 34.29], [-8.98, -0.11, 32.85]], "relaxed_positions_A": [[-8.64, -0.34, 6.8], [-8.95, -3.84, 7.64], [-5.72, 1.66, 7.61], [-1.22, 0.62, 7.86], [-8.89, -1.94, 7.72], [-7.39, 0.72, 7.68], [-5.74, 3.48, 7.8], [-10.18, 0.59, 7.69], [-4.17, 0.65, 7.82], [-2.55, 3.33, 7.89], [-5.85, -1.99, 7.95], [-7.27, -1.12, 9.14], [-8.78, 1.63, 8.97], [-10.42, -1.15, 8.99], [-4.16, 4.21, 8.78], [-2.67, 1.54, 8.9], [-4.25, -1.08, 8.89], [-8.86, -0.19, 10.03], [-2.79, -0.18, 10.1], [-10.46, -2.86, 10.14], [-7.3, 2.49, 10.13], [-7.28, -2.9, 10.16], [-11.84, -0.32, 10.15], [-4.04, 2.52, 10.11], [-5.73, -0.32, 10.17], [-8.88, -3.86, 10.78], [-5.61, 1.56, 10.75], [-5.78, -1.98, 11.43], [-2.7, 3.38, 11.39], [-8.97, -0.12, 12.12], [-2.85, -0.12, 12.12], [-10.57, -1.11, 12.73], [-8.87, 1.76, 12.73], [-4.45, -1.11, 12.73], [-2.76, 1.76, 12.73], [-7.32, -1.1, 12.73], [-4.14, 4.26, 12.73], [-8.91, -3.78, 12.74], [-5.74, 1.59, 12.74], [-7.31, 2.52, 13.89], [-5.84, -0.16, 13.89], [-7.43, -2.85, 13.89], [-10.49, -2.85, 13.89], [-11.96, -0.16, 13.89], [-4.25, 2.52, 13.89], [-5.95, -1.91, 15.03], [-2.77, 3.45, 15.03], [-10.48, 0.78, 15.04], [-4.37, 0.78, 15.04], [-7.23, 0.78, 15.04], [-8.93, -2.08, 15.04], [-1.11, 0.78, 15.04], [-5.75, 3.28, 15.04], [-8.84, -0.2, 15.65], [-2.72, -0.2, 15.65], [-5.85, 1.65, 16.35], [-9.03, -3.71, 16.35], [-6.04, -1.86, 17.04], [-2.86, 3.51, 17.04], [-7.64, -2.84, 17.65], [-5.95, 0.02, 17.65], [-4.47, 2.52, 17.65], [-12.06, 0.02, 17.65], [-7.33, 2.53, 17.65], [-10.51, -2.84, 17.65], [-8.93, -0.15, 17.66], [-2.81, -0.15, 17.66], [-4.38, 0.79, 18.81], [-5.85, 3.47, 18.81], [-7.44, 0.79, 18.81], [-10.5, 0.79, 18.81], [-9.03, -1.9, 18.81], [-1.33, 0.79, 18.81], [-5.96, 1.72, 19.96], [-9.14, -3.65, 19.96], [-7.56, -0.96, 19.96], [-4.38, 4.41, 19.96], [-4.3, -0.95, 19.97], [-8.94, 1.55, 19.97], [-10.42, -0.95, 19.97], [-2.82, 1.55, 19.97], [-5.91, -1.94, 20.58], [-2.73, 3.43, 20.58], [-2.92, -0.08, 21.27], [-9.04, -0.08, 21.27], [-6.05, 1.77, 21.97], [-9.23, -3.59, 21.97], [-7.66, 0.79, 22.57], [-3.02, -1.71, 22.57], [-1.54, 0.79, 22.57], [-9.14, -1.71, 22.57], [-4.4, 0.8, 22.58], [-10.52, 0.8, 22.58], [-6.0, -1.88, 22.58], [-2.82, 3.48, 22.58], [-4.4, 4.42, 23.73], [-2.93, 1.73, 23.73], [-4.52, -0.95, 23.73], [-7.58, -0.95, 23.73], [-9.04, 1.73, 23.73], [-10.63, -0.95, 23.73], [-3.03, -0.02, 24.88], [-9.15, -0.02, 24.88], [-7.57, 2.67, 24.89], [-10.75, -2.69, 24.89], [-4.32, 2.68, 24.89], [-6.01, -0.18, 24.89], [-7.49, -2.69, 24.89], [-12.13, -0.18, 24.89], [-5.92, 1.7, 25.49], [-9.1, -3.67, 25.57], [-2.88, 3.57, 26.22], [-6.16, -1.83, 26.19], [-3.07, 0.05, 26.85], [-9.27, 0.02, 26.88], [-4.68, -0.91, 27.44], [-3.01, 1.9, 27.47], [-10.85, -0.94, 27.53], [-6.23, -3.47, 27.47], [-4.4, 4.44, 27.49], [-7.6, -0.93, 27.49], [-6.01, 1.75, 27.52], [-9.18, -3.61, 27.57], [-10.74, -2.67, 28.84], [-9.29, -5.35, 28.75], [-4.48, 2.71, 28.6], [-4.67, -2.68, 28.52], [-6.1, -0.04, 28.6], [-7.69, -2.7, 28.75], [-3.06, 3.59, 29.74], [-6.13, -1.76, 29.68], [-4.69, 0.97, 29.84], [-7.77, -4.45, 29.83], [-1.44, 0.93, 29.81], [-6.02, 3.45, 29.81], [-7.48, 0.94, 29.81], [-9.17, -1.89, 29.84], [-3.02, -0.01, 30.08], [-9.11, -0.05, 30.06], [-6.21, 1.88, 30.89], [-4.92, -0.01, 53.7], [-6.96, -0.01, 52.22], [-5.99, -1.82, 50.75], [-4.94, -0.04, 47.74], [-6.99, -0.05, 46.27], [-6.01, -1.85, 44.8], [-4.94, -0.04, 41.77], [-6.99, -0.05, 40.3], [-6.01, -1.85, 38.83], [-4.97, -0.03, 35.91], [-7.05, -0.16, 34.47], [-5.99, -1.86, 32.93], [-1.82, 1.78, 53.7], [-3.86, 1.78, 52.22], [-2.89, -0.03, 50.75], [-1.84, 1.75, 47.74], [-3.89, 1.73, 46.27], [-2.91, -0.07, 44.8], [-1.84, 1.75, 41.77], [-3.89, 1.73, 40.3], [-2.91, -0.07, 38.83], [-1.79, 1.69, 35.79], [-3.84, 1.72, 34.44], [-2.99, -0.13, 32.9], [-4.84, 3.57, 53.7], [-3.94, -1.8, 52.22], [-5.91, 1.76, 50.75], [-4.86, 3.53, 47.74], [-3.97, -1.84, 46.27], [-5.93, 1.72, 44.8], [-4.86, 3.53, 41.77], [-3.97, -1.84, 40.3], [-5.93, 1.72, 38.83], [-4.84, 3.53, 35.84], [-4.02, -1.85, 34.51], [-5.96, 1.68, 33.06], [-8.01, -1.79, 53.7], [-10.06, -1.8, 52.22], [-9.08, -3.6, 50.75], [-8.04, -1.83, 47.74], [-10.08, -1.84, 46.27], [-9.11, -3.64, 44.8], [-8.04, -1.83, 41.77], [-10.08, -1.84, 40.3], [-9.11, -3.64, 38.83], [-8.12, -1.94, 35.81], [-10.11, -1.92, 34.23], [-9.11, -3.71, 32.78], [-11.03, -0.01, 53.7], [-0.84, -0.01, 52.22], [-2.81, 3.55, 50.75], [-11.05, -0.04, 47.74], [-0.87, -0.05, 46.27], [-2.83, 3.51, 44.8], [-11.05, -0.04, 41.77], [-0.87, -0.05, 40.3], [-2.83, 3.51, 38.83], [-11.06, -0.12, 35.74], [-0.85, -0.1, 34.25], [-2.88, 3.41, 32.82], [-7.94, 1.78, 53.7], [-7.04, -3.59, 52.22], [-9.0, -0.03, 50.75], [-7.96, 1.75, 47.74], [-7.06, -3.63, 46.27], [-9.03, -0.07, 44.8], [-7.96, 1.75, 41.77], [-7.06, -3.63, 40.3], [-9.03, -0.07, 38.83], [-8.03, 1.68, 35.86], [-7.1, -3.68, 34.28], [-8.98, -0.11, 32.84]], "largest_force_eV_per_A": 0.017}, "notes_on_the_results": {"warnings": ["Zn₂SnO₄'s bare levels, and so the dipole, are those of its partly filled plane, and may be far from a real surface's. So may the line-up, where the crystals hardly bond.", "The joined cell has next to no gap in r²SCAN, so the offsets depend on how the states there are filled."]}, "run_times": ["structure search with the learned potential PET-MAD and D3 (212 atoms): 410 s on 16 vCPUs (Intel Xeon).", "r²SCAN+rVV10 potentials and edges of a bulk crystal in our DFT code, 2 runs (3 to 14 atoms): 5 to 10 s each on 16 vCPUs (AMD EPYC).", "HSE06 band edges of a bulk crystal in our DFT code, 2 runs (3 to 14 atoms): 8 to 15 s each on 16 vCPUs (AMD EPYC).", "r²SCAN+rVV10 relaxation of a slab in our DFT code, 3 runs (72 to 212 atoms): 41 to 963 s each on 16 vCPUs (AMD EPYC).", "r²SCAN+rVV10 single point of a slab in our DFT code, 3 runs (72 to 212 atoms): 50 to 519 s each on 16 vCPUs (AMD EPYC, Intel Xeon)."]}